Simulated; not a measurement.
{"series": "Adsorption of the disubstituted silanes, SiH2X2, on α-cristobalite SiO₂(101) with 2.4 OSiMe₃ and 2.4 OH per nm²", "what_changes": "the group X", "about": "These values are gathered from the members' own records, and the series may have further members that aren't given here. A pair of members is compared in the methods that have both. The methods disagree on it if two put it in opposite orders, each by more than any stated margin, and it's otherwise too close to tell if one is within that margin. Signs are counted likewise. A percentage is null where the mean size is within the margin. Agreement between methods doesn't show that they're right.", "quantities": [{"quantity": "adsorption energy, in eV", "methods_and_checks": ["Plane-wave PAW DFT, with one adsorbate in a periodic slab's cell. A learned potential proposed the poses, r²SCAN+rVV10 relaxed the best, and the other functionals took its lowest structure, which they relaxed again on metals and left as it was elsewhere, so another form may be lower in them. Each value is for the lowest structure found in which the adsorbate stays whole, counted from the clean slab and the free adsorbate, and is negative for binding. A member that reacted in every start, or in effect in its lowest structure, is missing. Reactions weren't searched for and no barrier was calculated, so a member with no remark on a lower product may be only metastable too. Members can also differ in their cell, as each one's coverage shows, and unlike surfaces in their slab's thickness and in how fully they're ended."], "members": [{"member": "SiH2Cl2", "note": "0.6 per nm²; no bond to the surface, reaching below the outermost atoms; its class is unchecked against measurements; its own record has a doubt", "r²SCAN+rVV10": -0.45, "rev-vdW-DF2": -0.38, "RPBE-D3": -0.35, "HSE06-D3": -0.54, "ωB97M-V": -0.56}, {"member": "SiH2I2", "note": "0.6 per nm²; no bond to the surface, reaching below the outermost atoms; its class is unchecked against measurements", "r²SCAN+rVV10": -0.46, "rev-vdW-DF2": -0.41, "RPBE-D3": -0.44, "HSE06-D3": -0.66, "ωB97M-V": -0.56}, {"member": "SiH2(NMe2)2", "note": "0.6 per nm²; hydrogen-bonded, reaching below the outermost atoms; its class is unchecked against measurements; its own record has a doubt", "r²SCAN+rVV10": -0.7, "rev-vdW-DF2": -0.59, "RPBE-D3": -0.59, "HSE06-D3": -0.68, "ωB97M-V": -0.81}, {"member": "SiH2(NEt2)2", "note": "0.6 per nm²; no bond to the surface, reaching below the outermost atoms; its class is unchecked against measurements", "r²SCAN+rVV10": -0.65, "rev-vdW-DF2": -0.57, "RPBE-D3": -0.63, "HSE06-D3": -0.68, "ωB97M-V": -0.77}, {"member": "SiH2(NHtBu)2", "note": "0.6 per nm²; no bond to the surface; its class is unchecked against measurements; its own record has a doubt", "r²SCAN+rVV10": -0.54, "rev-vdW-DF2": -0.48, "RPBE-D3": -0.53, "HSE06-D3": -0.61, "ωB97M-V": -0.65}], "agreement": {"margin": 0.05, "all methods": {"on_each_member's_sign": {"agree": 5, "disagree": 0}, "on_each_pair's_order": {"agree": 5, "disagree": 0, "too_close_to_tell": 5}}, "rev-vdW-DF2 against r²SCAN+rVV10": {"on_each_member's_sign": {"agree": 5, "disagree": 0}, "on_each_pair's_order": {"agree": 8, "disagree": 0, "too_close_to_tell": 2}, "mean_difference": 0.074, "mean_absolute_difference_as_percent_of_the_mean_size": 13.2, "mean_absolute_difference_in_changes_between_members_as_percent_of_their_mean_size": 20.3}, "RPBE-D3 against r²SCAN+rVV10": {"on_each_member's_sign": {"agree": 5, "disagree": 0}, "on_each_pair's_order": {"agree": 8, "disagree": 0, "too_close_to_tell": 2}, "mean_difference": 0.052, "mean_absolute_difference_as_percent_of_the_mean_size": 9.3, "mean_absolute_difference_in_changes_between_members_as_percent_of_their_mean_size": 40.6}, "HSE06-D3 against r²SCAN+rVV10": {"on_each_member's_sign": {"agree": 5, "disagree": 0}, "on_each_pair's_order": {"agree": 5, "disagree": 0, "too_close_to_tell": 5}, "mean_difference": -0.074, "mean_absolute_difference_as_percent_of_the_mean_size": 14.6, "mean_absolute_difference_in_changes_between_members_as_percent_of_their_mean_size": 72.5}, "ωB97M-V against r²SCAN+rVV10": {"on_each_member's_sign": {"agree": 5, "disagree": 0}, "on_each_pair's_order": {"agree": 8, "disagree": 0, "too_close_to_tell": 2}, "mean_difference": -0.11, "mean_absolute_difference_as_percent_of_the_mean_size": 19.6, "mean_absolute_difference_in_changes_between_members_as_percent_of_their_mean_size": 5.8}}}]}